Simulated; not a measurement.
{"material": "Cmcm SnSe(010) on Pnnm RuAs₂(101)", "family": "junctions of semiconductors and insulators", "design": {"substrate": "RuAs2", "film": "SnSe Cmcm", "fit": 1}, "method": "One abrupt interface between two stoichiometric slabs in vacuum, at 0 K, with the film strained to the substrate. Indices are on the axes of each space group's standard setting. Each crystal was relaxed beforehand in r²SCAN+rVV10 in VASP. The learned potential PET-MAD ranked its faces and endings, and with D3 chose the arrangement, and but for magnetic metals and some other magnets set the film's thinning and inner displacements and each slab's far face, which DFT holds as they are. r²SCAN+rVV10 in our DFT code (PAW, 480 eV, dipole correction) relaxed up to 6 Å on each side of the interface, and the same atoms of each slab alone, for up to three pairs of endings. The values are those of the pair with the highest work of separation less the cost of its two cuts, which is the potential's less what the bare slabs gain in DFT. Band edges are those of the unstrained bulk crystals in HSE06, plus any spin–orbit shift from r²SCAN in VASP, lined up by the atoms' potentials in each slab's middle, and followed to the interface along any field there.", "check_against_measurements": {"summary": "The valence offsets were compared with published measurements on 103 pairs, whatever face was measured, and the conduction offsets on 40, many of them derived from measured gaps. They were 0.91 and 0.93 eV off (root mean square). Half of the valence offsets were within 0.38 eV, but 19 missed by over 1 eV, and the worst by 3.9 eV. Sorted afterwards, those with a face that is said to be made neutral by a partly filled plane, or with a warning of a field, did no better than predicting no change, and those with a gap of over 6 eV were about 1.2 eV off. The work and the dipole are unchecked. About a fifth of the library was added after this comparison: most of its magnets, ordered alloys and semimetals, every crystal of over 24 atoms, and those with Pr, Nd or a noble gas.", "properties": {"valence offset": {"bar": "missed, with a mean error in a change of 0.92 eV, against a bar of 0.35 and 1.76 for predicting no change", "least_change_taken_as_resolved": "0.95 eV"}, "conduction offset": {"bar": "missed, with a mean error in a change of 0.70 eV, against a bar of 0.35 and 1.42 for predicting no change", "least_change_taken_as_resolved": "0.95 eV"}}}, "known_limit": "Our DFT code often warns that a k-mesh, which is shifted off Γ, lacks the crystal's symmetry. For 107 bulk crystals with that warning, the HSE06 gaps were within 0.1 eV of VASP's. Its effect on the slabs is untested.", "warnings": ["Nothing tests how far the two crystals would react in time, or whether this interface could be grown. Other faces, endings or oxygen contents can give very different values."], "caution": "Some of these results are doubtful; see the notes after them.", "substrate": {"formula": "RuAs2", "space_group": "Pnnm", "lattice_lengths_A": [5.427, 6.193, 2.992], "face": "(101)", "cells_in_the_ending": 1, "outer_planes_before_relaxing": "As₂, Ru₂ at 0.4 Å, As₂ at 0.9 Å, As₂ at 2.6 Å", "on_the_relaxed_bare_face": "each element's outermost atom lies at a depth of 0.0 Å for As and 0.4 Å for Ru", "hse06_gap_eV": 1.0, "r2scan_rvv10_gap_without_spin_orbit_coupling_eV": 0.62, "spin_orbit_coupling_included": true, "bare_ionisation_energy_eV": 5.31, "bare_electron_affinity_eV": 4.32}, "film": {"formula": "SnSe", "space_group": "Cmcm", "lattice_lengths_A": [4.255, 11.738, 4.228], "face": "(010)", "cells_in_the_ending": 1, "outer_planes_before_relaxing": "SnSe, SnSe at 2.8 Å", "on_the_relaxed_bare_face": "each element's outermost atom lies at a depth of 0.0 Å for Sn and 0.2 Å for Se", "note": "The lattice lengths are the unstrained crystal's, and the bare levels the strained film's.", "hse06_gap_eV": 0.49, "r2scan_rvv10_gap_without_spin_orbit_coupling_eV": 0.32, "spin_orbit_coupling_included": true, "bare_ionisation_energy_eV": 4.57, "bare_electron_affinity_eV": 4.08}, "fit": "2 cells of SnSe(010) on 1 of RuAs₂(101), with [10-1] along [010], in 38.4 Å² and 86 atoms; the film is strained by +3.6% and +2.9% in the plane and −1.1% along its normal", "values": {"valence_offset_eV": 0.27, "conduction_offset_eV": -0.24, "work_of_separation_J_per_m2": 1.26, "shortest_distance_across_A": 2.67, "interface_dipole_eV": -0.48, "alignment": "straddling (type I), with the lower conduction edge in SnSe and the higher valence edge in SnSe"}, "standard_errors": {}, "definitions": {"valence_offset_eV": "The film's valence edge less the substrate's.", "conduction_offset_eV": "The film's conduction edge less the substrate's.", "work_of_separation_J_per_m2": "The energy to part the interface into two relaxed slabs, with the film still strained.", "shortest_distance_across_A": "The shortest distance between an atom of the substrate and one of the film.", "interface_dipole_eV": "How far joining raises the film's levels against the substrate's, from where a common vacuum level puts them."}, "search": ["the learned potential PET-MAD, with D3's dispersion, relaxed 32 placings, and has a work of separation of 1.39 J/m² for this one", "RuAs₂ ends, before relaxing and in one cell of its face, in As₂, Ru₂ at 0.4 Å, As₂ at 0.9 Å, As₂ at 2.6 Å", "SnSe ends, before relaxing and in one cell of its face, in SnSe, SnSe at 2.8 Å"], "other_endings": [], "bonding": "shortest distance across 2.67 Å (Sn–Ru, the film's atom first); contacts within 1.17 times their covalent radii and 0.7 Å of both atoms' shortest: Sn–Ru 5.2 per nm² at 2.67 Å, Se–As 5.2 per nm² at 2.75–2.77 Å", "structure": {"cell_A": [[6.193, 0.0, 0.0], [0.0, 6.197, 0.0], [0.0, 0.0, 57.6]], "symbols": "As As Ru Ru As As As As Ru Ru As As As As Ru Ru As As As As Ru Ru As As As As Ru Ru As As As As Ru Ru As As As As Ru Ru As As As As Ru Ru As As As As Ru Ru As As Sn Se Se Sn Sn Se Se Sn Sn Se Se Sn Sn Se Se Sn Sn Se Se Sn Sn Se Se Sn Sn Se Se Sn Sn Se Se Sn", "substrate_atoms": 54, "positions_from_the_learned_potential_A": [[2.25, 4.58, 6.62], [0.85, 1.48, 6.63], [0.07, 5.45, 7.1], [3.03, 2.35, 7.1], [3.94, 0.09, 7.21], [5.35, 3.19, 7.21], [2.27, 3.12, 9.19], [0.83, 0.02, 9.19], [6.18, 3.92, 9.62], [3.11, 0.82, 9.61], [3.94, 4.77, 10.02], [5.35, 1.67, 10.02], [2.27, 1.66, 11.77], [0.83, 4.76, 11.77], [0.0, 2.47, 12.21], [3.1, 5.57, 12.21], [3.92, 3.28, 12.66], [5.37, 0.18, 12.66], [2.27, 0.21, 14.39], [0.83, 3.31, 14.39], [0.0, 1.02, 14.83], [3.1, 4.12, 14.83], [3.92, 1.83, 15.28], [5.37, 4.93, 15.28], [2.27, 4.97, 17.01], [0.83, 1.87, 17.01], [0.0, 5.78, 17.45], [3.1, 2.68, 17.45], [3.92, 0.39, 17.9], [5.37, 3.49, 17.9], [2.27, 3.52, 19.63], [0.83, 0.42, 19.63], [0.0, 4.33, 20.07], [3.1, 1.23, 20.07], [3.92, 5.14, 20.52], [5.37, 2.04, 20.52], [2.27, 2.08, 22.25], [0.83, 5.18, 22.25], [0.0, 2.89, 22.69], [3.1, 5.99, 22.69], [3.92, 3.7, 23.14], [5.37, 0.6, 23.14], [2.26, 0.62, 24.86], [0.84, 3.71, 24.86], [0.01, 1.44, 25.31], [3.09, 4.54, 25.31], [3.92, 2.25, 25.73], [5.38, 5.34, 25.73], [2.23, 5.36, 27.53], [0.87, 2.26, 27.52], [6.13, 0.01, 27.9], [3.16, 3.11, 27.9], [3.9, 0.84, 28.2], [5.39, 3.93, 28.2], [1.61, 1.67, 50.98], [1.84, 5.01, 50.75], [1.84, 1.91, 48.3], [1.58, 4.77, 48.08], [3.21, 0.17, 45.07], [0.12, 0.17, 44.88], [3.21, 0.17, 42.39], [0.12, 0.16, 42.21], [1.66, 1.72, 39.26], [1.67, 4.81, 39.08], [1.66, 1.72, 36.58], [1.67, 4.81, 36.4], [3.25, 0.44, 33.59], [3.27, 3.2, 33.09], [2.98, 0.1, 30.88], [0.32, 0.49, 30.45], [4.7, 4.77, 50.98], [4.94, 1.92, 50.75], [4.94, 5.01, 48.3], [4.67, 1.67, 48.08], [0.12, 3.27, 45.07], [3.22, 3.26, 44.88], [0.12, 3.26, 42.39], [3.21, 3.26, 42.21], [4.76, 4.82, 39.26], [4.76, 1.71, 39.08], [4.76, 4.81, 36.58], [4.76, 1.71, 36.4], [6.02, 3.54, 33.59], [6.01, 0.1, 33.08], [0.12, 3.19, 30.88], [2.78, 3.59, 30.45]], "relaxed_positions_A": [[2.25, 4.58, 6.62], [0.85, 1.48, 6.63], [0.07, 5.45, 7.1], [3.03, 2.35, 7.1], [3.94, 0.09, 7.21], [5.35, 3.19, 7.21], [2.27, 3.12, 9.19], [0.83, 0.02, 9.19], [6.18, 3.92, 9.62], [3.11, 0.82, 9.61], [3.94, 4.77, 10.02], [5.35, 1.67, 10.02], [2.27, 1.66, 11.77], [0.83, 4.76, 11.77], [0.0, 2.47, 12.21], [3.1, 5.57, 12.21], [3.92, 3.28, 12.66], [5.37, 0.18, 12.66], [2.27, 0.21, 14.39], [0.83, 3.31, 14.39], [0.0, 1.02, 14.83], [3.1, 4.12, 14.83], [3.92, 1.83, 15.28], [5.37, 4.93, 15.28], [2.27, 4.97, 17.01], [0.83, 1.87, 17.01], [0.0, 5.78, 17.45], [3.1, 2.68, 17.45], [3.92, 0.39, 17.9], [5.37, 3.49, 17.9], [2.27, 3.52, 19.63], [0.83, 0.42, 19.63], [0.0, 4.33, 20.07], [3.1, 1.23, 20.07], [3.92, 5.14, 20.52], [5.37, 2.04, 20.52], [2.27, 2.08, 22.25], [0.83, 5.18, 22.25], [0.0, 2.89, 22.69], [3.1, 5.99, 22.69], [3.92, 3.7, 23.14], [5.37, 0.6, 23.14], [2.27, 0.62, 24.87], [0.83, 3.72, 24.87], [0.01, 1.44, 25.31], [3.09, 4.54, 25.31], [3.93, 2.25, 25.74], [5.36, 5.34, 25.73], [2.22, 5.32, 27.53], [0.87, 2.22, 27.53], [6.14, -0.02, 27.88], [3.15, 3.08, 27.89], [3.88, 0.79, 28.29], [5.4, 3.89, 28.29], [1.57, 1.67, 51.09], [1.81, 5.02, 50.87], [1.81, 1.91, 48.42], [1.54, 4.77, 48.19], [3.18, 0.17, 45.18], [0.09, 0.17, 45.0], [3.18, 0.17, 42.5], [0.08, 0.17, 42.32], [1.63, 1.72, 39.38], [1.63, 4.81, 39.2], [1.63, 1.72, 36.7], [1.63, 4.81, 36.52], [3.35, 0.52, 33.61], [3.24, 3.26, 33.21], [3.05, 0.18, 30.84], [0.29, 0.49, 30.48], [4.67, 4.77, 51.09], [4.91, 1.92, 50.87], [4.9, 5.01, 48.42], [4.64, 1.67, 48.19], [0.08, 3.27, 45.18], [3.18, 3.27, 45.0], [0.08, 3.27, 42.5], [3.18, 3.26, 42.32], [4.73, 4.82, 39.38], [4.73, 1.72, 39.2], [4.73, 4.82, 36.7], [4.73, 1.71, 36.52], [5.94, 3.62, 33.61], [6.06, 0.16, 33.21], [0.05, 3.27, 30.85], [2.81, 3.59, 30.48]], "largest_force_eV_per_A": 0.057}, "notes_on_the_results": {"warnings": ["The slab of RuAs₂ carries a field, by which its levels are put 0.28 eV lower at the interface than in its middle. The values are less sure for that.", "Alone, the slab of RuAs₂ has states deep in its gap, as a face that isn't fully reconstructed does. Its bare levels, the dipole and the work may therefore be far from a real surface's, and so may the line-up where the crystals hardly bond.", "In the joined cell, through much of the slab of SnSe, some distances between neighbours have changed by about 0.3 Å beyond any strain, so it may no longer have the structure that is named."]}, "run_times": ["structure search with the learned potential PET-MAD and D3 (86 atoms): 164 s on 16 vCPUs (AMD EPYC).", "r²SCAN+rVV10 potentials and edges of a bulk crystal in our DFT code, 2 runs (4 to 6 atoms): 6 to 9 s each on 16 vCPUs (AMD EPYC).", "HSE06 band edges of a bulk crystal in our DFT code, 2 runs (4 to 6 atoms): 8 to 9 s each on 16 vCPUs (AMD EPYC).", "r²SCAN+rVV10 relaxation of a slab in our DFT code, 3 runs (32 to 86 atoms): 67 to 721 s each on 16 vCPUs (AMD EPYC, Intel Xeon).", "r²SCAN+rVV10 single point of a slab in our DFT code, 3 runs (32 to 86 atoms): 38 to 246 s each on 16 vCPUs (Intel Xeon)."]}